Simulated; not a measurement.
{"formula": "Sr7Y6SeF30", "space_group": "R-3", "property": "Bader charges", "method": {"name": "r²SCAN, with Bader's analysis of the density", "program": "our DFT code", "known_error": "In our tests on over 100 crystals, our DFT code's and VASP's mean charges of an element differed by 0.01 e in the median, and by about 0.3 e at most, in perchlorates, where our DFT code's match a calculation with all the electrons."}, "notes": ["A Bader charge is not an oxidation state: in a salt it's usually smaller, and in an alloy it also counts how the atoms share the space.", "Our own script averages the atoms' charges, and gives any maximum of the density on a bond between two like atoms of a non-metal or metalloid to those atoms.", "The remaining notes are on the crystal's structure and ground state.", "The gap of a halide in r²SCAN is typically 25 to 35% too narrow, by our tests."], "structure": {"cell": {"a": 14.469, "c": 9.849}, "sites": [["Sr", "3a", 0, 0, 0], ["Sr", "18f", 0.0108, 0.4353, 0.6722], ["Y", "18f", 0.0521, 0.8668, 0.3246], ["Se", "3b", 0, 0, 0.5], ["F", "18f", 0.0235, 0.4424, 0.9245], ["F", "18f", 0.0282, 0.4257, 0.422], ["F", "18f", 0.0394, 0.8996, 0.7528], ["F", "18f", 0.0511, 0.8651, 0.087], ["F", "18f", 0.0579, 0.2319, 0.5038]], "relaxed_in": "r²SCAN", "starting_structure": "a guess, made by putting other elements into another crystal's structure, and relaxing or resizing it with learned potentials"}, "values": {"mean_charges_e": {"Sr": 1.74, "Y": 2.36, "Se": -1.24, "F": -0.84}, "mean_basin_volumes_Å3": {"Sr": 15.9, "Y": 11.6, "Se": 26.1, "F": 12.9}}, "ground_state": {"method": "r²SCAN", "program": "our DFT code", "energy_above_hull_meV_per_atom": 0, "magnetic_order": "none"}, "notes_on_the_results": {"notes": ["The remaining notes are on the crystal's structure and ground state.", "The crystal's relaxation began in space group R3 with 44 atoms in the primitive cell, and ended within 0.03 Å of the higher symmetry of space group R-3."]}, "run_times": {"this_property": ["Our DFT code, r²SCAN single point with Bader charges (44 atoms, 80 k-points): 31 s on 16 vCPUs (AMD EPYC)."]}}